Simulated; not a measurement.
{"property": "cleavage with guests", "host": "Al", "host_structure": "fcc", "plane": "(1 1 1)", "guest": "Pb on Al sites", "coverage": "3.63 per nm², which is 1 in 4 of the plane's own cells", "series": ["The cleavage of fcc Al on (1 1 1), with guests on Al sites, 1 in 4 cells", "The cleavage of fcc Al on (1 1 1), with Pb on Al sites"], "definition": "The guests lie in an ordered sheet at the cut. The work of separation is the energy to part the crystal at a cut, per unit area, and so is the sum of the two new faces' energies. The rigid one moves the two sides apart with no atom relaxed, and the traction is its slope with the opening. The relaxed work's change for each guest is the guest's energy on the new face less that in the crystal, which is the segregation energy in Rice and Wang's theory of embrittlement. A negative one weakens the crystal. The number of guests is fixed, as in a fast fracture, and every cell is neutral. The relaxed work takes them from their lowest form in the crystal to their lowest on a face, and the rigid one parts the crystal as it has relaxed around them. The rigid values are those of one cut. The cut one layer further along, or one that leaves the guests on the other half, can be weaker. Other defects of the same atoms in the crystal, such as an interstitial guest beside a vacancy, weren't searched, and may be lower. The z axis is the plane's normal, so a slab's upper face is (1 1 1).", "method": "r²SCAN in VASP 6.6.1 (a patched build), on 28 sites that are 16.1 Å thick, in a cell of 5.64 × 5.64 Å at 60°, with about 12.5 Å of vacuum once they're apart. The learned potential PET-MAD ranked the plane's cuts, of which r²SCAN's lowest was taken, and searched the clean faces for a reconstruction in this cell. It then relaxed the guest from the faces' outermost Al sites, and from each sort of Al site in the crystal, in 22 relaxations. r²SCAN relaxed the lowest forms, and every value and structure here is DFT's. In the crystal the plane's lattice and the cell's lean were held, and its height relaxed on the coarser mesh, so the traction at no opening isn't quite zero. The guest was given no moment of its own in its relaxations. Proposed forms in which a layer peels off, or a whole dense plane of a clean face slides onto other sites, were left out, since in a metastable crystal they begin another phase. The slab's middle, with 4 of its atoms, was held as in the crystal. The rest was relaxed on 48 k-points, and the energy is on 121 k-points, with Methfessel–Paxton smearing of 0.4 eV and, where its faces differ, a dipole correction. A relaxation had that only if the slab has a gap and its two vacuum levels differ by over 1 eV. The closed cell has the same points in the plane, and its cut was opened by lengthening its third vector, with fewer points along that as it opens, which can move the curve's tail by up to 3% of the work. All values are from plane waves to 600 eV and the PAW datasets Al and Pb_d_GW. Stresses were corrected for the basis's Pulay stress. The clean cells were run without spin. PBEsol, RPBE and r²SCAN+rVV10 repeated the key energies, and the traction at r²SCAN's peak, as single points on its structures, strained to their own lattices, but for r²SCAN+rVV10, which is on r²SCAN's. The other functionals had the starting moments of r²SCAN's magnetic states, and tried no others. Bader's charges are from critic2. Neighbours are listed out to 3.44 Å, or to 1.22 times the nearest one's distance if that is more, and gaps are those on the k-mesh. There is no spin–orbit coupling, zero-point motion or temperature.", "known_errors": "On the cases calculated so far, the main method missed its check against published measurements, most of them taken from abstracts or at second hand: against solutes' measured enthalpies of segregation to elements' surfaces, the sign was right in 63 of 69. The size was off by 85% (0.33 eV) at the median of 30, and typically 1.7 times the measured one, and the order was right in 87% of the pairs whose measurements differ by over 30%. In a few tests, a finer k-mesh, a thicker slab or single points in a second code, our DFT code, moved a guest's change in the relaxed work by about 0.01 eV, or under 1% of its cell's work. A harder search of 9 random cases moved none by over 0.01 eV. Those forms are included, but a face, or a guest on a site, may have a lower one too. The changes in the rigid work and the traction depend far more on the guest's form, and on how it lies to the cut: with N in AlN, two equally low forms give the first as 0.0 and −1.0 eV. ", "change_in_the_relaxed_work_eV_per_guest": {"r2SCAN": -2.14, "PBEsol": -1.66, "RPBE": -1.93, "r2SCAN+rVV10": -2.06}, "agreement_on_that_change": "The methods agree on the sign. They span 0.48 eV, or 25% of their mean size.", "change_in_the_relaxed_work_percent": {"r2SCAN": -65.9, "PBEsol": -48.7, "RPBE": -71.3, "r2SCAN+rVV10": -54.5}, "change_in_the_rigid_work_eV_per_guest": {"r2SCAN": -1.05, "PBEsol": -0.86, "RPBE": -0.89, "r2SCAN+rVV10": -1.02}, "change_in_the_peak_traction_percent": {"r2SCAN": -39.0, "PBEsol": -28.7, "RPBE": -34.6, "r2SCAN+rVV10": -36.7}, "agreement_on_the_traction's_change": "The methods agree on the sign. They span 10.3 percentage points, or 30% of their mean size.", "relaxed_work_of_separation_J_per_m2": {"with_guests": {"r2SCAN": 0.644, "PBEsol": 1.002, "RPBE": 0.434, "r2SCAN+rVV10": 1.003}, "clean": {"r2SCAN": 1.89, "PBEsol": 1.954, "RPBE": 1.514, "r2SCAN+rVV10": 2.2}}, "peak_traction_GPa": {"with_guests": {"r2SCAN": 8.31, "PBEsol": 8.66, "RPBE": 7.07, "r2SCAN+rVV10": 8.86}, "clean": {"r2SCAN": 13.6, "PBEsol": 12.1, "RPBE": 10.8, "r2SCAN+rVV10": 14.0}}, "cut": {"bonds_broken_in_the_cell": "12 Al–Al of 2.82 Å", "outermost_atoms": "4 Al on both faces", "gap_between_its_atomic_planes_ang": 2.3}, "perfect_crystal_r2SCAN": {"space_group": "Fm-3m (225)", "conventional_cell_to_which_the_indices_refer": {"a_ang": 3.988}, "atoms": [{"element": "Al", "neighbours_ang": "12 Al at 2.820", "bader_charge_e": 0.0}]}, "guest_in_the_crystal_r2SCAN": {"distance_from_the_cut's_middle_ang": 1.25, "neighbours_ang": "6 Al at 2.820, 6 Al at 3.009", "bader_charge_e": -1.24, "expansion_along_the_normal_on_the_coarser_mesh_ang": 0.31, "that_on_the_finer_mesh_estimated_from_its_remaining_stress_ang": 0.39, "starts_on_the_coarser_mesh": [{"start": "one of the search's", "ended": "as the one given"}], "structure": {"cell_ang": [[5.64, 0.0, 0.0], [2.82, 4.884, 0.0], [-2.82, -1.628, 16.429]], "atoms_ang": ["Al 1.410 0.814 1.198", "Al 2.812 1.623 3.587", "Al 4.230 2.442 5.883", "Al 5.637 3.254 8.183", "Al 7.050 4.070 10.460", "Al 8.429 4.866 12.749", "Al 2.789 3.274 1.333", "Al 4.230 4.080 3.587", "Al 5.637 4.886 5.899", "Al 7.050 5.702 8.183", "Al 8.452 6.517 10.495", "Al 9.870 7.363 12.749", "Al 11.280 8.141 15.256", "Al 4.230 0.778 1.333", "Al 5.648 1.623 3.587", "Al 7.050 2.439 5.899", "Al 8.463 3.254 8.183", "Al 9.870 4.061 10.495", "Al 11.312 4.866 12.749", "Al 12.690 5.699 15.256", "Al 5.672 3.274 1.333", "Al 7.050 4.070 3.622", "Al 8.463 4.886 5.899", "Al 9.870 5.699 8.199", "Al 11.289 6.517 10.495", "Al 12.690 7.327 12.884", "Al 14.100 8.141 15.256", "Pb 9.870 5.699 15.256"]}}, "guest_on_a_face_r2SCAN": {"face": "upper", "height_over_the_host's_outermost_atom_ang": 1.34, "neighbours_ang": "6 Al at 3.121", "bader_charge_e": -0.12, "work_function_eV": {"upper_face": 3.81, "lower_face": 4.09}, "starts_on_the_coarser_mesh": [{"start": "one of the search's", "ended": "as the one given"}], "structure": {"cell_ang": [[5.64, 0.0, 0.0], [2.82, 4.884, 0.0], [0.0, 0.0, 26.3]], "atoms_ang": ["Al 1.409 0.815 6.221", "Al 2.822 1.630 8.535", "Al 4.229 2.443 10.850", "Al 5.639 3.257 13.158", "Al 7.049 4.071 15.522", "Al 8.480 4.897 17.778", "Al 2.819 3.256 6.204", "Al 4.229 4.067 8.535", "Al 5.638 4.885 10.842", "Al 7.049 5.699 13.158", "Al 8.458 6.514 15.465", "Al 9.869 7.302 17.778", "Al 11.276 8.143 20.062", "Al 4.229 0.815 6.204", "Al 5.636 1.630 8.535", "Al 7.049 2.442 10.842", "Al 8.459 3.257 13.158", "Al 9.869 4.070 15.465", "Al 11.257 4.897 17.778", "Al 12.689 5.696 20.062", "Al 5.638 3.256 6.204", "Al 7.049 4.071 8.524", "Al 8.459 4.885 10.842", "Al 9.869 5.699 13.158", "Al 11.280 6.514 15.465", "Al 12.689 7.327 17.774", "Al 14.101 8.143 20.062", "Pb 9.869 5.699 21.399"]}}, "clean_slab_r2SCAN": {"work_function_eV": 4.08, "largest_move_from_the_crystal's_sites_ang": 0.04}, "rigid_opening_with_guests_r2SCAN": {"columns": ["opening_ang", "energy_J_per_m2", "traction_GPa"], "rows": ["0 | 0.0 | -0.57", "0.25 | 0.096 | 6.85", "0.45 | 0.25 | 8.31", "0.65 | 0.411 | 7.86", "0.9 | 0.591 | 6.68", "1.4 | 0.864 | 4.31", "2.2 | 1.108 | 2.04", "apart | 1.279 | –"]}, "rigid_opening_clean_r2SCAN": {"columns": ["opening_ang", "energy_J_per_m2", "traction_GPa"], "rows": ["0 | 0.0 | 0.33", "0.25 | 0.172 | 11.3", "0.45 | 0.427 | 13.6", "0.65 | 0.695 | 12.9", "0.9 | 0.986 | 10.3", "1.4 | 1.387 | 5.84", "2.2 | 1.692 | 2.41", "apart | 1.893 | –"]}, "run_times": ["r²SCAN relaxation of the crystal, in VASP (1 atoms): 97 s on 16 vCPUs (AMD EPYC).", "a search of cuts and their faces on the learned potential PET-MAD (7 atoms): 77 s on 16 vCPUs (AMD EPYC).", "r²SCAN relaxation of a slab, in VASP (7 atoms): 46 s on 16 vCPUs (AMD EPYC).", "r²SCAN relaxation of a slab, from a shake, in VASP (7 atoms): 198 s on 16 vCPUs (AMD EPYC).", "a search of faces in a wider cell on the learned potential PET-MAD (28 atoms): 206 s on 16 vCPUs (AMD EPYC).", "r²SCAN relaxation of a slab, in VASP, 2 runs (28 atoms): 111 to 392 s each on 32 vCPUs (AMD EPYC).", "r²SCAN relaxation of a slab, from a shake, in VASP (28 atoms): 769 s on 32 vCPUs (AMD EPYC).", "a search of a guest's sites on the learned potential PET-MAD (28 atoms): 99 s on 16 vCPUs (AMD EPYC).", "r²SCAN single point of the closed cell, in VASP, 3 runs (28 atoms): 97 to 283 s each on 32 vCPUs (AMD EPYC, Intel Xeon).", "r²SCAN single point of a slab, in VASP, 4 runs (28 atoms): 180 to 372 s each on 32 vCPUs (AMD EPYC).", "r²SCAN single point of a partly opened cut, in VASP, 12 runs (28 atoms): 197 to 566 s each on 32 vCPUs (AMD EPYC, Intel Xeon).", "PBEsol relaxation of the crystal, in VASP (1 atoms): 20 s on 16 vCPUs (AMD EPYC).", "PBEsol single point of the closed cell, in VASP, 2 runs (28 atoms): 165 to 175 s each on 32 vCPUs (AMD EPYC).", "PBEsol single point of a slab, in VASP, 4 runs (28 atoms): 73 to 167 s each on 32 vCPUs (AMD EPYC, Intel Xeon).", "PBEsol single point of a partly opened cut, in VASP, 2 runs (28 atoms): 100 to 198 s each on 32 vCPUs (AMD EPYC).", "RPBE relaxation of the crystal, in VASP (1 atoms): 23 s on 16 vCPUs (AMD EPYC).", "RPBE single point of the closed cell, in VASP, 2 runs (28 atoms): 101 to 161 s each on 32 vCPUs (AMD EPYC).", "RPBE single point of a slab, in VASP, 4 runs (28 atoms): 60 to 158 s each on 32 vCPUs (AMD EPYC).", "RPBE single point of a partly opened cut, in VASP, 2 runs (28 atoms): 137 to 170 s each on 32 vCPUs (AMD EPYC, Intel Xeon).", "r²SCAN+rVV10 single point of the closed cell, in VASP, 2 runs (28 atoms): 144 to 284 s each on 32 vCPUs (AMD EPYC, Intel Xeon).", "r²SCAN+rVV10 single point of a slab, in VASP, 4 runs (28 atoms): 183 to 429 s each on 32 vCPUs (AMD EPYC).", "r²SCAN+rVV10 single point of a partly opened cut, in VASP, 2 runs (28 atoms): 382 to 466 s each on 32 vCPUs (AMD EPYC).", "r²SCAN relaxation of the crystal with its guest, in VASP (28 atoms): 398 s on 32 vCPUs (AMD EPYC)."]}